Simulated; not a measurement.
{"formula": "Fr2CuF6", "space_group": "I4/mmm", "property": "effective masses", "method": {"name": "r²SCAN without spin–orbit coupling or phonons, as the bare bands' conductivity masses, averaged over each edge's carriers at 300 K", "program": "The DFT code and BoltzTraP2 26.3.1"}, "notes": ["A carrier's mass is the harmonic mean over directions.", "The distance to the next band is the least at one k-point, among the states within 0.1 eV of the edge.", "A density-of-states mass is that of one band with both spins which would hold as many carriers.", "The moments are held in their order, which a real crystal may have lost at 300 K. Another order, even of nearly the same energy, can halve or double a heavy mass.", "Values are capped at 50 mₑ. A heavier mass is only rough, and the interpolation's noise can make it far too light.", "Coordinates of k are in the reciprocal axes of the conventional cell.", "The remaining notes are on the crystal's structure and ground state.", "Nearly all the compounds of Fr from which the hull is built are copies of like elements' compounds, so a missing competing phase is likelier than usual.", "r²SCAN can choose the wrong magnetic order, or give one to a crystal that really has none."], "caution": "Some of these results are doubtful; see the notes after them.", "structure": {"cell": {"a": 6.566, "c": 8.827}, "sites": [["Fr", "4d", 0, 0.5, 0.25], ["Cu", "2a", 0, 0, 0], ["F", "4e", 0, 0, 0.1989], ["F", "8h", 0.2004, 0.2004, 0]], "relaxed_in": "r²SCAN", "starting_structure": "a guess, made by putting other elements into another crystal's structure, with its cell estimated from like compounds, by learned potentials and a fit to DFT's volumes"}, "values": {"electron_mass_mₑ": 14, "electron_masses_by_direction_mₑ": {"in the ab plane": 15, "along c": 11}, "electron_density_of_states_mass_mₑ": 5.2, "effective_density_of_conduction_states_at_300_K_per_cm3": 2.9e+20, "conduction_bottom_at": "zone-boundary point k = (0, 0, 1)", "distance_to_the_next_conduction_band_of_its_spin_eV": "over 5", "distance_to_the_conduction_bottom_of_the_other_spin_eV": 0.53, "hole_mass_mₑ": 42, "hole_masses_by_direction_mₑ": {"in the ab plane": 28, "along c": "over 50"}, "hole_density_of_states_mass_mₑ": 16, "effective_density_of_valence_states_at_300_K_per_cm3": 1.6e+21, "valence_top_at": "zone-boundary point k = (0, 0, 1)", "distance_to_the_next_valence_band_of_its_spin_eV": 0.74, "distance_to_the_valence_top_of_the_other_spin_eV": 0.65}, "ground_state": {"method": "r²SCAN", "program": "dft", "energy_above_hull_meV_per_atom": 0, "magnetic_order": "ferromagnetic", "kind_of_order_is_decided_in_this_method": false}, "notes_on_the_results": {"notes": ["Electrons, whose edge lies at the zone-boundary point k = (0, 0, 1): 15.1 mₑ in the ab plane and 11.3 along c, with a harmonic mean of 13.5. Their density-of-states mass, that of one band with both spins which would hold as many carriers as all their valleys do, is 5.15 mₑ. At the edge's own wavevector, the next band of its spin lies 8.50 eV higher. Among the states within 0.1 eV of the edge, that vertical distance falls to about 7.05 eV. The other spin's edge lies about 0.53 eV higher.", "Holes, whose edge lies at the zone-boundary point k = (0, 0, 1): 28.3 mₑ in the ab plane and 1800 along c, with a harmonic mean of 42.1. Their density-of-states mass, that of one band with both spins which would hold as many carriers as all their valleys do, is 16.0 mₑ. At the edge's own wavevector, the next band of its spin lies 0.89 eV lower. Among the states within 0.1 eV of the edge, that vertical distance falls to about 0.74 eV. The other spin's edge lies about 0.65 eV lower.", "The gap of these bands, 0.35 eV, is well under HSE06's, 2.03, but HSE06 can overstate the gaps of such compounds, so either may be the nearer.", "The real crystal may be a metal, without these band edges.", "The remaining notes are on the crystal's structure and ground state.", "The crystal's relaxation began in space group Fm-3m with 9 atoms in the primitive cell, and didn't keep that symmetry.", "The magnetic order is undecided, since the lowest states are too close to rank with confidence.", "Without a U, the gap in r²SCAN of a compound with moments on an open d shell can be several times too narrow."], "on_the_method": {"known_error": "We have no test on magnets or on bands as narrow as its electrons' and holes', whose masses depend strongly on the functional, and whose real carriers often hop as small polarons."}}, "run_times": {"this_property": ["r²SCAN single point with band energies, 2 runs (9 atoms, 192 k-points, spin-polarised): 24 s (bands at 40 k-points) and 32 s (bands at 42 k-points) on 4 vCPUs.", "r²SCAN single point with band energies, 2 runs (9 atoms, 192 k-points, bands at 320 k-points, spin-polarised): 39 to 46 s each on 16 vCPUs (Intel Xeon).", "BoltzTraP2, band interpolation and Boltzmann transport (9 atoms, 2 bands, 50 irreducible k-points): 4 s on 4 vCPUs (Intel Xeon).", "Together these used 27 vCPU-minutes."]}}